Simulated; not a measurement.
{"title": "Ordered monolayers of R–NH₂ (R = phenyl) on bare tetragonal W₂N(001), of the β-Mo₂N type", "method": "Plane-wave PAW DFT in VASP 6.6.1, at 0 K with no vibrations. rev-vdW-DF2 relaxed the structures, and r²SCAN+rVV10, optB88-vdW and BEEF-vdW are single points on those. The three vdW-DFs use VASP's recommended PAW datasets at 500 eV, and r²SCAN+rVV10 harder ones at 600 eV. The single points have real-space projectors, a dipole correction and on a metal a finer mesh of k-points than the relaxations. Smearing is Gaussian, of 0.15 eV on a metal and otherwise 0.03, and energies are extrapolated to none. At each density, rigid molecules with extended chains were packed from random starts, the learned potential PET-MAD-S with D3 relaxed and varied the best of those, and DFT relaxed the lowest few. The free molecule is the lowest of up to four conformers, with its chain extended. Further searches started with a ring lying flat on the face, and at each density also with an upright molecule beside it. That one was free to leave the face.", "known_errors": "This kind of calculation missed our marks against measured monolayers, each of which was compared at its measured density, or else at the one with the lowest energy per molecule. For 33 layers the change of work function was off by 0.5 to 0.6 eV (69 to 87%, by the functional), mostly too negative, which is about as poor as guessing one value. Only 8 of those were measured from a clean face, and there rev-vdW-DF2 was off by 0.4 eV (56%). The tilts of 22 were off by 23° (109%), mostly too large. The thicknesses of 13 were off by 18%, and the densities of 18 by 19%, both mostly too small. The energies are unchecked. A second, harder search of 55 random layers found a packing over 0.1 eV lower for 3 of them, by up to 0.3 eV (16%). It moved their changes of work function, which depend strongly on the packing, by about 0.14 eV (12%) on average, and by up to 1.6 eV. Finer k-points moved 16 layers' energies by at most 0.02 eV (0.3% on average). The layer is a perfect crystal with at most three molecules in its cell, on a flat face. So small a cell can space the heads unevenly, which overstates a layer's crowding. A real layer has disordered chains, domains and pinholes, and may rebuild the face, as thiolates do on Cu, Ag and Au by binding adatoms. The search started from the stated form of the head, with acidic protons free to move, so another form may be lower. No barrier to forming the layer, or to its falling apart, was calculated. The energies leave out the entropy that a gas loses on binding, and any solvent, so they don't by themselves say which density forms. ", "face": {"name": "bare tetragonal W₂N(001), of the β-Mo₂N type", "made": "The slab was cut from the bulk crystal, with 4 atomic layers. The lowest 2 are held at the bulk's places. The best arrangements from annealing with the learned potential PET-MAD-S were at most 0.01 eV lower in DFT. It keeps the lattice constants of r²SCAN+rVV10, and was relaxed again in each layer's own cell.", "caveat": "This ordered crystal is a model of the cubic phase, whose N atoms are disordered.", "known_error": "The values are for the face as it was prepared, unless a doubt says otherwise. "}, "molecule": {"formula": "C₆H₇N", "smiles": "Nc1ccccc1", "R": "phenyl"}, "equation": "R–NH₂ → RNH₂*", "notation": "* marks what is on the face, and a negative energy is downhill from the clean face and the gas. A tilt is from the face's normal, and the thickness runs from the clean face's highest atom to each molecule's highest, both other than H, and is averaged over the cell's molecules. The change of work function is that of the vacuum level over the face, against that under the slab.", "layers": [{"molecules_per_nm²": 3.64, "area_per_molecule_Å²": 27.5, "molecules_in_the_cell": 2, "k_points": "5×7", "energy_per_area_in_rev-vdW-DF2_eV_per_nm²": -7.4, "work_function_of_the_clean_slab_eV": {"rev-vdW-DF2": 4.23, "r²SCAN+rVV10": 3.92, "optB88-vdW": 4.23, "BEEF-vdW": 4.18}, "tilt_of_each_tail_degrees": [89, 39], "thickness_Å": 3.7, "each_molecule's_bonds_to_the_face_Å": ["N–W 2.32"], "packings_relaxed_with_the_potential": 80, "DFT's_other_packings_above_it_eV_per_molecule": [0.07, 0.24, 0.24], "doubts": ["Some of these results are doubtful; see the notes after them."], "notes_on_the_results": {"doubts": ["A ring has leant over, and binds the metal through its own carbons, so its values are unlike an upright layer's, which in BEEF-vdW is often the lower."]}}], "structure_of_one_layer": {"molecules_per_nm²": 3.64, "cell_Å": [[-3.026, 9.077, 0.0], [-6.051, 0.0, 0.0], [0.0, 0.0, 30.0]], "atoms_Å": ["W -6.05 3.03 1.00 held", "N -1.51 1.51 1.14 held", "W 0.00 0.00 1.29 held", "W -4.54 1.51 2.96 held", "N -3.03 0.00 3.10 held", "W -7.56 7.56 3.25 held", "W 0.02 -0.01 4.89", "N -4.52 7.59 5.17", "W -3.03 6.05 5.37", "W -7.58 7.62 7.01", "N -6.10 6.03 7.22", "W -4.55 7.51 7.29", "W -3.03 -0.00 1.00 held", "N -7.56 7.56 1.14 held", "W -6.05 6.05 1.29 held", "W -4.54 7.56 2.96 held", "N -3.03 6.05 3.10 held", "W -4.54 4.54 3.25 held", "W -6.05 6.05 5.06", "N -1.52 4.54 5.06", "W -6.03 3.06 5.36", "W -4.58 4.55 6.97", "N -3.04 3.06 7.43", "W -1.56 4.49 7.15", "W -3.03 6.05 1.00 held", "N -4.54 4.54 1.14 held", "W -3.03 3.03 1.29 held", "W -1.51 4.54 2.96 held", "N -6.05 3.03 3.10 held", "W -1.51 1.51 3.25 held", "W -3.03 3.03 5.20", "N -4.55 1.51 5.10", "W -3.02 -0.02 5.35", "W -1.45 1.48 7.01", "N 0.02 0.03 6.92", "W -4.46 1.58 7.19", "N -4.05 6.59 9.37", "C -3.42 7.86 9.20", "C -4.40 8.89 9.23", "C -4.03 10.31 9.16", "C -2.56 10.58 9.26", "C -1.58 9.53 9.25", "C -1.95 8.08 9.15", "H -3.40 5.80 9.28", "H -4.62 6.51 10.22", "H -5.35 8.64 9.71", "H -4.65 10.93 9.83", "H -2.26 11.49 9.79", "H -0.65 9.77 9.76", "H -1.40 7.45 9.87", "N -7.14 4.45 9.43", "C -8.00 4.56 10.59", "C -7.69 5.46 11.61", "C -8.57 5.62 12.69", "C -9.74 4.86 12.76", "C -10.02 3.93 11.76", "C -9.17 3.79 10.66", "H -6.70 3.52 9.40", "H -6.39 5.14 9.47", "H -6.77 6.04 11.56", "H -8.32 6.34 13.47", "H -10.41 4.97 13.61", "H -10.93 3.32 11.82", "H -9.41 3.11 9.84"]}, "run_times": ["rev-vdW-DF2 relaxation of a molecule in VASP, with the learned potential PET-MAD-S choosing the steps (14 atoms): 173 s on 32 vCPUs (AMD EPYC).", "single points of a molecule in VASP, in rev-vdW-DF2, optB88-vdW, BEEF-vdW (14 atoms): 214 s on 32 vCPUs (AMD EPYC).", "single points of a molecule in VASP, in r²SCAN+rVV10 (14 atoms): 139 s on 32 vCPUs (AMD EPYC).", "search over packings with the learned potential PET-MAD-S and D3, 3 runs (64 atoms): 236 to 445 s each on 32 vCPUs (AMD EPYC, Intel Xeon).", "rev-vdW-DF2 relaxation in VASP, with the learned potential PET-MAD-S choosing the steps, 4 runs (64 atoms): 1,562 to 2,238 s each on 32 vCPUs (AMD EPYC, Intel Xeon).", "rev-vdW-DF2 relaxation in VASP, with the learned potential PET-MAD-S choosing the steps, 2 runs (36 atoms): 2,966 to 3,869 s each on 16 vCPUs (AMD EPYC).", "single points in VASP, in rev-vdW-DF2, optB88-vdW, BEEF-vdW (64 atoms): 2,784 s on 32 vCPUs (AMD EPYC).", "single points in VASP, in r²SCAN+rVV10, 2 runs (36 to 64 atoms): 3,600 to 4,306 s each on 32 vCPUs (AMD EPYC, Intel Xeon).", "single points in VASP, in rev-vdW-DF2, with spin (64 atoms): 1,102 s on 32 vCPUs (AMD EPYC).", "single points in VASP, in rev-vdW-DF2, optB88-vdW, BEEF-vdW (36 atoms): 3,067 s on 16 vCPUs (Intel Xeon)."]}